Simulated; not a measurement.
{"reaction": "CoCl2 + (CH3)2NNH2 → Co(CH3N(CH3)NH)Cl + HCl", "what": "Protolysis in the gas: the CH3N(CH3)NH of (CH3)2NNH2 takes the place of Cl on Co, and that leaves with its H.", "about": "One reaction of two uncharged molecules in the gas. The first is a precursor for atomic layer or chemical vapour deposition, a fragment of one or the product of its earlier exchanges, and the other a co-reactant, etchant, by-product or radical that it may meet. Such reactions run where doses overlap, and are only analogues of those on a surface. The reaction was listed by rule, so the same pair may react faster in another way, and its molecules may never have been made. Each is taken as a monomer, though some, such as BH3 and many of Al's, dimerise. Formulas show which atoms are joined, and no multiple bonds.", "method": {"program": "PySCF 2.15.1, in Gaussian basis sets with density fitting. Elements beyond Kr have scalar-relativistic core potentials, and lighter ones no relativity.", "search": "The learned potential OrbMol-v2 searched each molecule's shapes, conformers and spins. It sought the path from random guesses with the bonds half made, and by drawing the free molecules together, and followed each saddle down on both sides. Isomers of one complex are taken to interconvert freely.", "structures": "The lowest few forms of each molecule and the lowest path's saddles were relaxed in ωB97X-D3(BJ), in def2-TZVP with def2-SVP on C and H. So were that path's intermediates, and the reactants' complex and the deepest one where the potential binds them by over 34 kJ/mol, in one whole spin. That functional also gave the harmonic vibrations (by finite differences), the dipoles, the Mayer bond orders and the Hirshfeld charges, whose free atoms are spherical, spin-restricted Hartree–Fock ones.", "energies": "Single points on those structures in def2-TZVPD, with no counterpoise correction. ωB97M-V is the main method, and each molecule has the spin that is lowest in it. Open shells are unrestricted, and so is a singlet saddle, pair's complex or molecule with a partly filled d shell, where ωB97X-D3(BJ) finds that lower. Those states were tested for stability only in that functional, from which the others start. The d⁰ molecules of Cr, Ru and Os were tested too, unless a doubt says otherwise, but are taken as open shells only where all four functionals prefer that by 8 kJ/mol or more, since exact exchange favours it. Other singlet molecules are restricted and untested. r²SCAN has no exact exchange, and usually puts barriers too low. Spin–orbit coupling is left out, but for the levels of free O, OH and halogen atoms, which are from separate first-order PBE0 runs in our DFT code.", "thermal_terms": "Ideal gases at 1 bar, of rigid rotors with unscaled harmonic vibrations, each in one conformer. The entropy of modes under about 100 cm⁻¹ is damped by Grimme's formula. All the methods share these terms.", "rates": "Transition-state theory from the free reactants over each saddle, with Eckart's tunnelling. That is in series with their meeting, as hard spheres 5 Å across, and with the products' parting, by detailed balance with such a meeting (or for a single product, with its falling apart at kT/h). They're forward rates, in the limit of high pressure, with any complex in a steady state. An error of 10 kJ/mol changes one eightfold at 300 °C. The shared entropies' error can be tenfold too, and isn't in the spread."}, "known_errors": ["Against measurements on small molecules, ωB97M-V missed three of our five marks. Its reaction enthalpies are off by 7 kJ/mol on average (8%) in 27 cases with no transition metal, which passed, and by 20 (24%) in 14 with one, which missed. Its 16 rates of abstraction are off threefold on average, which passed. Its 12 other rates are off twentyfold, and their changes between like cases by 106%, which missed. The worst are its only two of transition metals: Ti(NMe2)4 with NH3 is ten million times too slow, for no known reason, and Fe(CO)4 with H2, which changes spin, 20,000 times too fast. Its 20 activation energies are off by 7 kJ/mol (42%), which missed. In that order CCSD(T), which lacks that Ti case, is off by 6%, 16%, elevenfold, eightfold and 21%. Four more cases have no calculated rate. Nearly all the rates are of silanes and germanes, and none is of Mo, W, Ru, Rh or Ir, nor of an exchange between centres, a silylation, an addition to an oxo or a transfer of O.", "In 47 random cases with a rate, most of them small, a separate search from other random starts gave one over ten times higher in 1 (2%), by 300,000 times, and over ten times lower in 2.", "DFT refines only the potential's lowest saddle for a stage, unless that fails. "], "molecules": {"CoCl2": {"spin": "quartet", "reacting_bonds": ["Co–Cl 2.09 Å, order 1.13"], "charges_e": ["Co +0.44"], "dipole_D": 0.0, "symmetry_number": 2}, "(CH3)2NNH2": {"spin": "singlet", "reacting_bonds": ["H–N 1.01 Å, order 0.99"], "dipole_D": 1.7, "symmetry_number": 1}, "Co(CH3N(CH3)NH)Cl": {"spin": "quartet", "other_spins_over_it_kJ_mol": {"doublet": {"ωB97M-V": 30.4, "PW6B95-D3(BJ)": 27.5, "PBE0-D3(BJ)": 32.5, "r²SCAN-D4": 6.7}}, "reacting_bonds": ["Co–N 1.81 Å, order 0.85; summed over that group's 2 donor atoms, 1.20"], "charges_e": ["Co +0.35"], "dipole_D": 5.69, "symmetry_number": 1}, "HCl": {"spin": "singlet", "reacting_bonds": ["H–Cl 1.28 Å, order 0.99"], "dipole_D": 1.26, "symmetry_number": 1}}, "reaction_enthalpy_at_298_K_kJ_mol": {"ωB97M-V": 62.7, "PW6B95-D3(BJ)": 61.1, "PBE0-D3(BJ)": 60.8, "r²SCAN-D4": 46.9, "range": "15.8 kJ/mol, 27% of their mean size", "signs": "agree"}, "of_which_zero_point_kJ_mol": -15.7, "reaction_entropy_at_298_K_J_mol_K": 0.0, "ωB97M-V_reaction_free_energy_at_1_bar_kJ_mol": {"100 °C": 62.8, "200 °C": 62.7, "300 °C": 62.5, "400 °C": 62.2}, "paths": [{"whole_spin": "quartet", "tries": 64, "path": "The lowest found. A lower one may exist.", "stages": [{"no_barrier": "On the potential the free products can fall together into the reactants' complex with no barrier. ωB97X-D3(BJ) single points at 22 places on that approach, from +2 to -219 kJ/mol over those molecules in their lowest spins, show none over 4 kJ/mol, though one between two of them wouldn't show, and that functional and basis tend to bind more than ωB97M-V does."}], "lowest_complexes_found": [{"what": "the reactants' complex", "enthalpy_over_the_free_reactants_at_298_K_kJ_mol": {"ωB97M-V": -132.8, "PW6B95-D3(BJ)": -127.8, "PBE0-D3(BJ)": -133.3, "r²SCAN-D4": -135.3, "range": "7.5 kJ/mol, 6% of their mean size", "signs": "agree"}, "entropy_at_298_K_J_mol_K": -149.0, "parting": ["Co–Cl 2.18 Å, order 0.88", "H–N 1.02 Å, order 0.97"], "forming": ["Co–N 2.08 Å, order 0.44", "H–Cl 2.56 Å, order 0.06"], "charge_on_the_first_reactants_atoms_e": -0.26, "spin_on_them": 2.91}]}], "rates": {"no_saddle": "The methods enter only by the reaction's free energy, so their agreement says nothing of the rate's error.", "°C": [100, 200, 300, 400], "log10_rate_constant_cm3_per_molecule_and_s": {"ωB97M-V": [-18.2, -16.3, -15.0, -14.1], "PW6B95-D3(BJ)": [-18.0, -16.1, -14.9, -14.0], "PBE0-D3(BJ)": [-17.9, -16.1, -14.8, -13.9], "r²SCAN-D4": [-16.0, -14.5, -13.6, -12.9], "range": [2.2, 1.8, 1.4, 1.2]}, "ωB97M-V_log10_chance_per_collision": [-8.7, -6.9, -5.6, -4.8], "ωB97M-V_limited_at_300_°C_by": "the products' parting, so this is only a ceiling, and the need to line up can make the real rate far lower"}, "doubts": ["Some of these results are doubtful; see the notes after them."], "notes_on_the_results": {"doubts": ["At 100 °C and 1 bar a complex's free energy in ωB97M-V is 77 kJ/mol under both the free reactants' and the products'. So once collisions have cooled it the pair can be held there, and the products may come far more slowly than this rate, which counts only free reactants."]}, "run_times": ["search over shapes, conformers and spins, with the learned potential OrbMol-v2, 4 runs (2 to 13 atoms): 10 to 50 s each on 4 vCPUs (AMD EPYC, Intel Xeon).", "ωB97X-D3(BJ) relaxations and vibrations, and single points in four functionals, in PySCF (3 atoms): 1,022 s on 16 vCPUs (AMD EPYC).", "ωB97X-D3(BJ) relaxations and vibrations, and single points in four functionals, in PySCF, 2 runs (2 to 12 atoms): 8 to 291 s each on 4 vCPUs (AMD EPYC).", "ωB97X-D3(BJ) relaxations and vibrations, and single points in four functionals, in PySCF (13 atoms): 4,310 s on 8 vCPUs (AMD EPYC).", "search for a reaction's path, with the learned potential OrbMol-v2 (15 atoms): 338 s on 16 vCPUs (AMD EPYC).", "ωB97X-D3(BJ) single points along a path, in PySCF (15 atoms): 2,898 s on 8 vCPUs (AMD EPYC).", "ωB97X-D3(BJ) relaxation of a complex, its vibrations, and single points in four functionals, in PySCF (15 atoms): 4,226 s on 8 vCPUs (AMD EPYC).", "CCSD(T) in a triple-zeta basis, and MP2 in that and a quadruple-zeta one, in PySCF, 2 runs (3 to 12 atoms): 357 to 379 s each on 8 vCPUs (AMD EPYC).", "CCSD(T) in a triple-zeta basis, and MP2 in that and a quadruple-zeta one, in PySCF (13 atoms): 10,754 s on 32 vCPUs (AMD EPYC).", "CCSD(T) in a triple-zeta basis, and MP2 in that and a quadruple-zeta one, in PySCF (2 atoms): 4 s on 4 vCPUs (AMD EPYC)."]}